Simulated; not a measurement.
{"material": "I-42m Cu₂HgGeS₄(001) on I-42m Cu₂ZnGeSe₄(001)", "family": "junctions of semiconductors and insulators", "design": {"substrate": "Cu2ZnGeSe4", "film": "Cu2HgGeS4", "fit": 1}, "method": "One abrupt interface between two stoichiometric slabs in vacuum, at 0 K, with the film strained to the substrate. Indices are on the axes of each space group's standard setting. Each crystal was relaxed beforehand in r²SCAN+rVV10 in VASP. The learned potential PET-MAD ranked its faces and endings, and with D3 chose the arrangement, and but for magnetic metals and some other magnets set the film's thinning and inner displacements and each slab's far face, which DFT holds as they are. r²SCAN+rVV10 in our DFT code (PAW, 480 eV, dipole correction) relaxed up to 6 Å on each side of the interface, and the same atoms of each slab alone, for up to three pairs of endings. The values are those of the pair with the highest work of separation less the cost of its two cuts, which is the potential's less what the bare slabs gain in DFT. Band edges are those of the unstrained bulk crystals in HSE06, plus any spin–orbit shift from r²SCAN in VASP, lined up by the atoms' potentials in each slab's middle, and followed to the interface along any field there.", "check_against_measurements": {"summary": "The valence offsets were compared with published measurements on 103 pairs, whatever face was measured, and the conduction offsets on 40, many of them derived from measured gaps. They were 0.91 and 0.93 eV off (root mean square). Half of the valence offsets were within 0.38 eV, but 19 missed by over 1 eV, and the worst by 3.9 eV. Sorted afterwards, those with a face that is said to be made neutral by a partly filled plane, or with a warning of a field, did no better than predicting no change, and those with a gap of over 6 eV were about 1.2 eV off. The work and the dipole are unchecked. About a fifth of the library was added after this comparison: most of its magnets, ordered alloys and semimetals, every crystal of over 24 atoms, and those with Pr, Nd or a noble gas.", "properties": {"valence offset": {"bar": "missed, with a mean error in a change of 0.92 eV, against a bar of 0.35 and 1.76 for predicting no change", "least_change_taken_as_resolved": "0.95 eV"}, "conduction offset": {"bar": "missed, with a mean error in a change of 0.70 eV, against a bar of 0.35 and 1.42 for predicting no change", "least_change_taken_as_resolved": "0.95 eV"}}}, "warnings": ["Spin–orbit coupling may close or invert Cu₂HgGeS₄'s gap, which these edges don't allow for, so they may be out by a few tenths of an eV.", "Nothing tests how far the two crystals would react in time, or whether this interface could be grown. Other faces, endings or oxygen contents can give very different values."], "caution": "Some of these results are doubtful; see the notes after them.", "substrate": {"formula": "Cu2ZnGeSe4", "space_group": "I-42m", "lattice_lengths_A": [5.562, 5.562, 11.136], "face": "(001)", "cells_in_the_ending": 1, "outer_planes_before_relaxing": "Cu, Se₂ at 1.3 Å, ZnGe at 2.8 Å (the cut goes through a plane of Cu₂, and leaves it partly filled, with Cu)", "on_the_relaxed_bare_face": "each element's outermost atom lies at a depth of 0.0 Å for Cu, 0.2 Å for Se, 1.6 Å for Zn and 1.7 Å for Ge", "hse06_gap_eV": 0.8, "r2scan_rvv10_gap_without_spin_orbit_coupling_eV": 0.11, "spin_orbit_coupling_included": true, "bare_ionisation_energy_eV": 5.18, "bare_electron_affinity_eV": 4.38}, "film": {"formula": "Cu2HgGeS4", "space_group": "I-42m", "lattice_lengths_A": [5.491, 5.491, 10.44], "face": "(001)", "cells_in_the_ending": 1, "outer_planes_before_relaxing": "Cu, S₂ at 1.2 Å, HgGe at 2.6 Å (the cut goes through a plane of Cu₂, and leaves it partly filled, with Cu)", "on_the_relaxed_bare_face": "each element's outermost atom lies at a depth of 0.0 Å for Cu, 0.1 Å for S, 1.5 Å for Hg and 1.6 Å for Ge", "note": "The lattice lengths are the unstrained crystal's, and the bare levels the strained film's.", "hse06_gap_eV": 1.08, "r2scan_rvv10_gap_without_spin_orbit_coupling_eV": 0.31, "spin_orbit_coupling_included": true, "bare_ionisation_energy_eV": 5.5, "bare_electron_affinity_eV": 4.42}, "fit": "1 cell of Cu₂HgGeS₄(001) on 1 of Cu₂ZnGeSe₄(001), with [010] along [100], in 30.9 Å² and 72 atoms; the film is strained by +1.3% and +1.3% in the plane and −1.7% along its normal", "values": {"valence_offset_eV": -0.38, "conduction_offset_eV": -0.09, "work_of_separation_J_per_m2": 1.03, "shortest_distance_across_A": 2.27, "interface_dipole_eV": -0.05, "alignment": "between types I and II, as the two conduction edges are nearly level"}, "standard_errors": {}, "definitions": {"valence_offset_eV": "The film's valence edge less the substrate's.", "conduction_offset_eV": "The film's conduction edge less the substrate's.", "work_of_separation_J_per_m2": "The energy to part the interface into two relaxed slabs, with the film still strained.", "shortest_distance_across_A": "The shortest distance between an atom of the substrate and one of the film.", "interface_dipole_eV": "How far joining raises the film's levels against the substrate's, from where a common vacuum level puts them."}, "search": ["the learned potential PET-MAD, with D3's dispersion, relaxed 32 placings, and has a work of separation of 1.05 J/m² for this one", "Cu₂ZnGeSe₄ ends, before relaxing and in one cell of its face, in Cu, Se₂ at 1.3 Å, ZnGe at 2.8 Å (the cut goes through a plane of Cu₂, and leaves it partly filled, with Cu)", "Cu₂HgGeS₄ ends, before relaxing and in one cell of its face, in Cu, S₂ at 1.2 Å, HgGe at 2.6 Å (the cut goes through a plane of Cu₂, and leaves it partly filled, with Cu)"], "other_endings": [], "bonding": "shortest distance across 2.27 Å (S–Cu, the film's atom first); contacts within 1.17 times their covalent radii and 0.7 Å of both atoms' shortest: S–Cu 6.5 per nm² at 2.27–2.28 Å, Cu–Se 6.5 per nm² at 2.40–2.41 Å", "structure": {"cell_A": [[5.562, 0.0, 0.0], [0.0, 5.562, 0.0], [0.0, 0.0, 60.48]], "symbols": "Cu Se Se Zn Ge Se Se Cu Cu Se Se Zn Ge Se Se Cu Cu Se Se Zn Ge Se Se Cu Cu Se Se Zn Ge Se Se Cu Cu S S Hg Ge S S Cu Cu S S Hg Ge S S Cu Cu S S Hg Ge S S Cu Cu S S Hg Ge S S Cu Cu S S Hg Ge S S Cu", "substrate_atoms": 32, "positions_from_the_learned_potential_A": [[2.78, 0.02, 7.38], [1.17, 4.06, 7.57], [4.4, 1.51, 7.57], [2.78, 2.78, 8.98], [5.56, 5.56, 9.04], [4.18, 4.2, 10.48], [1.37, 1.36, 10.48], [5.56, 2.78, 11.82], [2.78, 5.56, 11.82], [4.14, 1.42, 13.16], [1.42, 4.14, 13.16], [5.56, 5.56, 14.6], [2.78, 2.78, 14.6], [1.42, 1.42, 16.04], [4.14, 4.14, 16.04], [2.78, 5.56, 17.39], [5.56, 2.78, 17.39], [1.36, 4.2, 18.73], [4.2, 1.36, 18.73], [2.78, 2.78, 20.17], [5.56, 5.56, 20.17], [4.2, 4.2, 21.61], [1.36, 1.36, 21.61], [0.0, 2.78, 22.96], [2.78, 5.56, 22.96], [4.15, 1.42, 24.31], [1.41, 4.15, 24.31], [5.56, 0.0, 25.77], [2.78, 2.78, 25.74], [1.43, 1.43, 27.18], [4.13, 4.13, 27.17], [5.56, 2.78, 28.57], [2.77, 5.55, 53.1], [4.44, 4.24, 52.99], [1.11, 1.31, 52.99], [2.77, 2.78, 51.68], [5.55, 0.0, 51.54], [1.26, 4.3, 50.16], [4.29, 1.27, 50.17], [5.55, 2.78, 49.01], [2.78, 0.0, 49.02], [1.52, 1.53, 47.85], [4.02, 4.04, 47.85], [5.55, 0.0, 46.45], [2.77, 2.78, 46.45], [4.03, 1.53, 45.05], [1.52, 4.03, 45.05], [2.77, 0.0, 43.88], [5.55, 2.78, 43.89], [4.3, 4.31, 42.72], [1.24, 1.25, 42.72], [2.77, 2.78, 41.32], [5.55, 0.0, 41.32], [1.24, 4.31, 39.92], [4.3, 1.25, 39.92], [5.55, 2.78, 38.75], [2.77, 0.0, 38.76], [1.52, 1.53, 37.59], [4.02, 4.04, 37.59], [5.55, 0.0, 36.19], [2.77, 2.78, 36.19], [4.03, 1.53, 34.79], [1.52, 4.03, 34.79], [2.78, 5.56, 33.64], [5.56, 2.78, 33.63], [4.31, 4.32, 32.47], [1.24, 1.24, 32.47], [2.77, 2.78, 31.14], [5.56, 0.0, 31.07], [1.26, 4.3, 29.69], [4.29, 1.27, 29.69], [2.78, 5.56, 28.58]], "relaxed_positions_A": [[2.78, 0.02, 7.38], [1.17, 4.06, 7.57], [4.4, 1.51, 7.57], [2.78, 2.78, 8.98], [5.56, 5.56, 9.04], [4.18, 4.2, 10.48], [1.37, 1.36, 10.48], [5.56, 2.78, 11.82], [2.78, 5.56, 11.82], [4.14, 1.42, 13.16], [1.42, 4.14, 13.16], [5.56, 5.56, 14.6], [2.78, 2.78, 14.6], [1.42, 1.42, 16.04], [4.14, 4.14, 16.04], [2.78, 5.56, 17.39], [5.56, 2.78, 17.39], [1.36, 4.2, 18.73], [4.2, 1.36, 18.73], [2.78, 2.78, 20.17], [5.56, 5.56, 20.17], [4.2, 4.2, 21.61], [1.36, 1.36, 21.61], [0.0, 2.78, 22.95], [2.78, 5.56, 22.95], [4.15, 1.41, 24.3], [1.41, 4.15, 24.3], [5.56, 0.0, 25.76], [2.78, 2.78, 25.72], [1.43, 1.43, 27.18], [4.13, 4.13, 27.18], [5.56, 2.78, 28.56], [2.78, 5.55, 53.11], [4.45, 4.24, 53.0], [1.12, 1.31, 53.0], [2.77, 2.78, 51.69], [5.56, -0.0, 51.55], [1.26, 4.3, 50.18], [4.29, 1.26, 50.18], [5.56, 2.78, 49.03], [2.78, 0.0, 49.03], [1.53, 1.53, 47.86], [4.02, 4.03, 47.86], [5.56, 0.0, 46.46], [2.78, 2.78, 46.46], [4.03, 1.53, 45.07], [1.52, 4.03, 45.07], [2.78, -0.0, 43.9], [5.56, 2.78, 43.9], [4.31, 4.31, 42.73], [1.24, 1.25, 42.73], [2.78, 2.78, 41.33], [5.56, 0.0, 41.33], [1.25, 4.31, 39.94], [4.3, 1.25, 39.94], [5.56, 2.78, 38.77], [2.78, -0.0, 38.77], [1.53, 1.53, 37.6], [4.02, 4.03, 37.6], [5.56, 0.0, 36.2], [2.78, 2.78, 36.2], [4.03, 1.53, 34.8], [1.52, 4.03, 34.81], [2.78, 5.56, 33.64], [5.56, 2.78, 33.64], [4.31, 4.32, 32.47], [1.24, 1.24, 32.47], [2.77, 2.78, 31.11], [5.56, 0.0, 31.07], [1.26, 4.3, 29.69], [4.29, 1.27, 29.69], [2.78, 5.56, 28.56]], "largest_force_eV_per_A": 0.02}, "notes_on_the_results": {"known_limit": "Our DFT code often warns that a k-mesh, which is shifted off Γ, lacks the crystal's symmetry. For 107 bulk crystals with that warning, the HSE06 gaps were within 0.1 eV of VASP's. Its effect on the slabs is untested. ", "warnings": ["Cu₂ZnGeSe₄'s bare levels, and so the dipole, are those of its partly filled plane, and may be far from a real surface's. So may the line-up, where the crystals hardly bond.", "Cu₂HgGeS₄'s bare levels, and so the dipole, are those of its partly filled plane, and may be far from a real surface's. So may the line-up, where the crystals hardly bond."]}, "run_times": ["structure search with the learned potential PET-MAD and D3 (72 atoms): 116 s on 16 vCPUs (Intel Xeon).", "r²SCAN+rVV10 potentials and edges of a bulk crystal in our DFT code, 2 runs (8 atoms): 6 to 9 s each on 16 vCPUs (AMD EPYC, Intel Xeon).", "HSE06 band edges of a bulk crystal in our DFT code, 2 runs (8 atoms): 12 to 14 s each on 16 vCPUs (AMD EPYC).", "r²SCAN+rVV10 relaxation of a slab in our DFT code, 3 runs (32 to 72 atoms): 76 to 335 s each on 16 vCPUs (Intel Xeon).", "r²SCAN+rVV10 single point of a slab in our DFT code, 3 runs (32 to 72 atoms): 53 to 92 s each on 16 vCPUs (Intel Xeon)."]}